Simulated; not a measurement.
{"material": "P6₃/mmc AuSn(10-11) on F-43m AlAs(110)", "family": "metals on semiconductors and insulators", "design": {"substrate": "AlAs", "film": "AuSn", "fit": 1}, "method": "One abrupt interface between two stoichiometric slabs in vacuum, at 0 K, with the film strained to the substrate. Indices are on the axes of each space group's standard setting. Each crystal was relaxed beforehand in r²SCAN+rVV10 in VASP. The learned potential PET-MAD ranked its faces and endings, and with D3 chose the arrangement, and but for magnetic metals and some other magnets set the film's thinning and inner displacements and each slab's far face, which DFT holds as they are. r²SCAN+rVV10 in our DFT code (PAW, 480 eV, dipole correction) relaxed up to 6 Å on each side of the interface, and the same atoms of each slab alone, for up to three pairs of endings. The values are those of the pair with the highest work of separation less the cost of its two cuts, which is the potential's less what the bare slabs gain in DFT. Band edges are those of the unstrained bulk crystals in HSE06, plus any spin–orbit shift from r²SCAN in VASP, lined up by the atoms' potentials in each slab's middle, and followed to the interface along any field there.", "check_against_measurements": {"summary": "The barriers were compared with published measurements on 249 pairs, whatever face was measured and with a pair's two barriers related by its measured gap, and were 0.45 eV off for electrons and 0.53 for holes (root mean square), with the largest misses on wide gaps. Their differences between two substrates under one metal beat predicting none, though for electrons only narrowly without the gaps of over 5 eV, but those between two metals on one substrate didn't: they were 0.44 eV off against 0.38, though 70% of those measured at 0.2 eV or more had the right sign. The works were compared with those of 62 pairs, mostly from liquid drops on ceramics or glass and then raised by 28% (the median by which the solid metals' calculated surface energies exceed their liquids' measured surface tensions), and were 0.76 J/m² too high on average, most of all on nitrides, SiC and diamond, and their differences were worse than predicting none (1.04 against 0.54 J/m²). The dipole is unchecked. Where two metals' barriers were calculated to differ by 0.65 eV or more, the measured difference was typically a third of that, so a ranking of metals is the calculation's, and may not hold in real contacts. The 25 electron barriers that were calculated at 0.6 eV or less, with 1.5 eV or more for holes, were 0.5 eV too low on average. About a fifth of the library was added after this comparison: most of its magnets, ordered alloys and semimetals, every crystal of over 24 atoms, and those with Pr, Nd or a noble gas. Eleven electron barriers with those metals, seven of them Cr's, were then 0.77 eV off, or 0.43 without Cr on BN, which was 2.2 eV too low. Three more were stopped unfinished.", "properties": {"electron barrier": {"bar": "missed, with an error in a change of substrate of 0.63 eV, against a bar of 0.40 and 1.31 for predicting no change", "least_change_taken_as_resolved": "0.65 eV"}, "hole barrier": {"bar": "missed, with an error in a change of substrate of 0.80 eV, against a bar of 0.40 and 1.71 for predicting no change", "least_change_taken_as_resolved": "0.8 eV"}}, "failed": {"a barrier's change between two metals on one substrate": "an error of 0.44 eV, against a bar of 0.40 and 0.38 for predicting no change", "work of separation": "an error in a change of 1.04 J/m², against a bar of 0.45 and 0.54 for predicting no change"}}, "known_limit": "Against measurements of liquid metals on crystals with a gap, this method's works of separation did worse than predicting no change. They are those of ideal, clean faces, and can be many times the measured ones, above all on diamond, SiC and nitrides. Our DFT code often warns that a k-mesh, which is shifted off Γ, lacks the crystal's symmetry. For 107 bulk crystals with that warning, the HSE06 gaps were within 0.1 eV of VASP's. Its effect on the slabs is untested.", "warnings": ["Nothing tests how far the two crystals would react in time, or whether this interface could be grown. Other faces, endings or oxygen contents can give very different values."], "substrate": {"formula": "AlAs", "space_group": "F-43m", "lattice_lengths_A": [5.667, 5.667, 5.667], "face": "(110)", "cells_in_the_ending": 1, "outer_planes_before_relaxing": "AlAs, AlAs at 2.0 Å", "on_the_relaxed_bare_face": "each element's outermost atom lies at a depth of 0.0 Å for As and 0.7 Å for Al", "hse06_gap_eV": 1.98, "r2scan_rvv10_gap_without_spin_orbit_coupling_eV": 1.76, "spin_orbit_coupling_included": true, "bare_ionisation_energy_eV": 5.74, "bare_electron_affinity_eV": 3.76}, "film": {"formula": "AuSn", "space_group": "P6_3/mmc", "lattice_lengths_A": [4.334, 4.334, 5.586], "face": "(10-11)", "cells_in_the_ending": 1, "outer_planes_before_relaxing": "Au, AuSn at 1.4 Å, Sn at 1.8 Å", "on_the_relaxed_bare_face": "each element's outermost atom lies at a depth of 0.0 Å for Au and 0.6 Å for Sn", "note": "The lattice lengths are the unstrained crystal's, and the bare levels the strained film's.", "bare_work_function_eV": 4.63}, "fit": "4 cells of AuSn(10-11) on 5 of AlAs(110), with [11-2-3] along [1-1-2], in 113.6 Å² and 154 atoms; the film is strained by +0.5% and −3.2% in the plane and +2.0% along its normal", "values": {"electron_barrier_eV": 1.01, "hole_barrier_eV": 0.97, "work_of_separation_J_per_m2": 1.03, "shortest_distance_across_A": 2.47, "interface_dipole_eV": -0.14}, "standard_errors": {"work_of_separation_J_per_m2": 0.03, "electron_barrier_eV": 0.02, "hole_barrier_eV": 0.02, "interface_dipole_eV": 0.09, "shortest_distance_across_A": 0.02}, "definitions": {"electron_barrier_eV": "The substrate's conduction edge less the Fermi level.", "hole_barrier_eV": "The Fermi level less the substrate's valence edge.", "work_of_separation_J_per_m2": "The energy to part the interface into two relaxed slabs, with the film still strained.", "shortest_distance_across_A": "The shortest distance between an atom of the substrate and one of the film.", "interface_dipole_eV": "How far joining raises the film's levels against the substrate's, from where a common vacuum level puts them.", "standard_errors": "Rough allowances for tied endings, a field in a slab, charge in r²SCAN's bands or a semimetal's gap on the k-mesh. They aren't statistical, and leave out the method's own error."}, "search": ["the learned potential PET-MAD, with D3's dispersion, relaxed 32 placings of 2 pairs of endings, and has a work of separation of 1.03 J/m² for this one", "AlAs ends, before relaxing and in one cell of its face, in AlAs, AlAs at 2.0 Å", "AuSn ends, before relaxing and in one cell of its face, in Au, AuSn at 1.4 Å, Sn at 1.8 Å"], "other_endings": ["in the same DFT with AuSn ending in AuSn, Sn at 0.5 Å, Au at 1.8 Å, which ranks 0.05 J/m² behind: electron barrier 0.98 eV, hole barrier 1.00 eV, dipole −0.33 eV and work of separation 0.98 J/m², with a bare work function of 4.41 eV for AuSn and Au–Al nearest across (its joined cell's furthest atom, of Au, moved 1.32 Å; less sure, for a rearranged joined cell)", "another pair of endings ties with the first, in this ranking or in the potential's alone, so its values could have come first"], "bonding": "shortest distance across 2.47 Å (Au–Al, the film's atom first); contacts within 1.17 times their covalent radii and 0.7 Å of both atoms' shortest: Au–Al 5.3 per nm² at 2.47–2.85 Å, Au–As 2.6 per nm² at 2.56–2.98 Å, Sn–As 1.8 per nm² at 2.69–2.72 Å", "structure": {"cell_A": [[4.007, 5.667, 0.0], [-12.022, 11.334, 0.0], [0.0, 0.0, 43.2]], "symbols": "Al As Al As Al As Al As Al As Al As Al As Al As Al As Al As Al As Al As Al As Al As Al As Al As Al As Al As Al As Al As Al As Al As Al As Al As Al As Al As Al As Al As Al As Al As Al As Al As Al As Al As Al As Al As Al As Al As Al As Al As Al As Al As Al As Al As Al As Sn Au Sn Au Sn Au Sn Au Sn Au Sn Au Sn Au Sn Au Sn Au Sn Au Sn Au Sn Au Sn Au Sn Au Sn Au Sn Au Sn Au Sn Au Sn Au Sn Au Sn Au Sn Au Sn Au Sn Au Sn Au Sn Au Sn Au Sn Au Sn Au Sn Au Sn Au Sn Au", "substrate_atoms": 90, "positions_from_the_learned_potential_A": [[-8.02, 10.91, 7.71], [-10.02, 9.75, 7.03], [-6.01, 14.18, 9.15], [-8.02, 12.76, 9.27], [-8.01, 11.32, 11.27], [-10.02, 9.89, 11.23], [-6.01, 14.17, 13.25], [-8.01, 12.75, 13.25], [-8.01, 11.33, 15.26], [-10.02, 9.92, 15.26], [-6.01, 14.17, 17.26], [-8.01, 12.75, 17.26], [-8.01, 11.33, 19.25], [-10.01, 9.92, 19.25], [-5.98, 14.11, 21.19], [-8.01, 12.76, 21.24], [-8.01, 11.48, 23.32], [-9.86, 9.86, 23.16], [-4.01, 5.24, 7.71], [-2.01, 9.75, 7.03], [-2.0, 8.52, 9.15], [-4.01, 7.09, 9.27], [-4.01, 5.65, 11.27], [-2.0, 9.89, 11.23], [-2.0, 8.5, 13.25], [-4.01, 7.08, 13.25], [-4.01, 5.67, 15.26], [-2.0, 9.92, 15.26], [-2.0, 8.5, 17.26], [-4.01, 7.08, 17.26], [-4.01, 5.69, 19.27], [-1.98, 9.91, 19.28], [-2.0, 8.52, 21.3], [-4.02, 7.15, 21.26], [-3.94, 5.74, 23.24], [-1.96, 10.02, 23.23], [-4.01, 10.91, 7.71], [-6.01, 9.75, 7.03], [-6.01, 8.52, 9.15], [-4.01, 12.76, 9.27], [-4.01, 11.32, 11.27], [-6.01, 9.89, 11.23], [-6.01, 8.5, 13.25], [-4.01, 12.75, 13.25], [-4.01, 11.33, 15.26], [-6.01, 9.92, 15.26], [-6.01, 8.5, 17.26], [-4.01, 12.75, 17.26], [-4.0, 11.31, 19.27], [-6.02, 9.91, 19.26], [-6.06, 8.5, 21.25], [-4.02, 12.68, 21.32], [-3.97, 11.42, 23.51], [-6.06, 9.94, 23.24], [-8.02, 16.57, 7.71], [2.0, 4.08, 7.03], [2.0, 2.85, 9.15], [-0.0, 1.43, 9.27], [-8.01, 16.99, 11.27], [2.0, 4.22, 11.23], [2.0, 2.83, 13.25], [0.0, 1.42, 13.25], [0.0, 0.0, 15.26], [2.0, 4.25, 15.26], [-10.02, 14.17, 17.26], [0.0, 1.42, 17.26], [-8.01, 17.0, 19.24], [1.99, 4.27, 19.25], [-9.99, 14.17, 21.22], [-0.01, 1.45, 21.23], [-7.99, 16.62, 22.78], [2.07, 4.0, 23.36], [-0.0, 5.24, 7.71], [-2.01, 4.08, 7.03], [-2.0, 2.85, 9.15], [-0.0, 7.09, 9.27], [0.0, 5.65, 11.27], [-2.0, 4.22, 11.23], [-2.0, 2.83, 13.25], [-0.0, 7.08, 13.25], [0.0, 5.67, 15.26], [-2.0, 4.25, 15.26], [-2.0, 2.83, 17.26], [0.0, 7.08, 17.26], [-0.01, 5.68, 19.27], [-2.01, 4.26, 19.24], [-2.03, 2.81, 21.2], [-0.02, 7.07, 21.33], [0.15, 5.52, 23.25], [-1.97, 4.24, 23.15], [-2.08, 4.83, 36.17], [-0.74, 9.41, 35.81], [0.72, 7.12, 35.72], [-3.86, 6.15, 34.36], [-0.49, 9.44, 33.0], [0.92, 6.99, 32.78], [-1.69, 5.94, 32.54], [-2.34, 3.54, 31.18], [1.0, 6.8, 29.89], [-1.6, 5.8, 29.66], [-4.21, 4.75, 29.41], [-0.92, 8.02, 28.08], [-1.5, 5.54, 26.86], [-4.08, 4.51, 26.63], [-2.4, 2.78, 25.38], [-3.44, 6.93, 25.36], [1.93, 3.41, 36.17], [-0.74, 2.33, 35.81], [-11.3, 11.37, 35.72], [0.15, 4.73, 34.36], [-0.49, 2.36, 33.0], [-11.1, 11.24, 32.78], [2.32, 4.52, 32.54], [-10.35, 13.46, 31.18], [-11.02, 11.11, 29.81], [2.46, 4.37, 29.69], [-0.21, 3.28, 29.36], [2.95, 6.65, 27.89], [2.61, 4.02, 26.95], [0.06, 3.23, 26.47], [-10.73, 12.12, 26.18], [0.91, 5.92, 25.6], [-6.08, 13.33, 36.17], [-8.75, 12.25, 35.81], [-7.3, 9.96, 35.72], [-7.87, 14.65, 34.36], [-8.5, 12.28, 33.0], [-7.1, 9.83, 32.78], [-5.7, 14.44, 32.54], [-6.34, 12.04, 31.18], [-7.07, 9.69, 29.83], [-5.66, 14.27, 29.6], [-8.22, 13.21, 29.22], [-8.92, 10.88, 27.93], [-5.64, 14.01, 26.74], [-8.07, 12.68, 25.51], [-6.71, 10.42, 26.27], [-7.48, 15.38, 25.12], [-6.08, 6.25, 36.17], [-4.74, 10.83, 35.81], [-3.29, 8.54, 35.72], [-7.87, 7.56, 34.36], [-4.49, 10.86, 33.0], [-3.09, 8.41, 32.78], [-5.7, 7.36, 32.54], [-2.34, 10.63, 31.18], [-3.08, 8.22, 29.93], [-5.7, 7.27, 29.69], [-4.22, 11.8, 29.21], [-4.69, 9.37, 27.9], [-5.68, 6.87, 26.92], [-4.22, 11.7, 26.12], [-2.55, 9.38, 25.81], [-7.08, 8.12, 24.76]], "relaxed_positions_A": [[-8.02, 10.91, 7.71], [-10.02, 9.75, 7.03], [-6.01, 14.18, 9.15], [-8.02, 12.76, 9.27], [-8.01, 11.32, 11.27], [-10.02, 9.89, 11.23], [-6.01, 14.17, 13.25], [-8.01, 12.75, 13.25], [-8.01, 11.33, 15.26], [-10.02, 9.92, 15.26], [-6.01, 14.17, 17.26], [-8.01, 12.75, 17.26], [-8.01, 11.32, 19.26], [-10.01, 9.91, 19.25], [-5.98, 14.11, 21.21], [-8.0, 12.75, 21.26], [-8.02, 11.46, 23.35], [-9.88, 9.88, 23.16], [-4.01, 5.24, 7.71], [-2.01, 9.75, 7.03], [-2.0, 8.52, 9.15], [-4.01, 7.09, 9.27], [-4.01, 5.65, 11.27], [-2.0, 9.89, 11.23], [-2.0, 8.5, 13.25], [-4.01, 7.08, 13.25], [-4.01, 5.67, 15.26], [-2.0, 9.92, 15.26], [-2.0, 8.5, 17.26], [-4.01, 7.08, 17.26], [-4.01, 5.68, 19.27], [-1.99, 9.9, 19.27], [-2.01, 8.5, 21.3], [-4.02, 7.13, 21.26], [-3.97, 5.72, 23.26], [-1.98, 10.01, 23.22], [-4.01, 10.91, 7.71], [-6.01, 9.75, 7.03], [-6.01, 8.52, 9.15], [-4.01, 12.76, 9.27], [-4.01, 11.32, 11.27], [-6.01, 9.89, 11.23], [-6.01, 8.5, 13.25], [-4.01, 12.75, 13.25], [-4.01, 11.33, 15.26], [-6.01, 9.92, 15.26], [-6.01, 8.5, 17.26], [-4.01, 12.75, 17.26], [-4.0, 11.31, 19.28], [-6.02, 9.9, 19.26], [-6.07, 8.48, 21.25], [-4.02, 12.67, 21.32], [-4.0, 11.4, 23.5], [-6.07, 9.92, 23.23], [-8.02, 16.57, 7.71], [2.0, 4.08, 7.03], [2.0, 2.85, 9.15], [-0.0, 1.43, 9.27], [-8.01, 16.99, 11.27], [2.0, 4.22, 11.23], [2.0, 2.83, 13.25], [0.0, 1.42, 13.25], [0.0, 0.0, 15.26], [2.0, 4.25, 15.26], [-10.02, 14.17, 17.26], [0.0, 1.42, 17.26], [-8.01, 17.0, 19.25], [2.0, 4.27, 19.25], [-9.97, 14.18, 21.23], [0.01, 1.49, 21.22], [-7.97, 16.7, 22.81], [2.1, 4.05, 23.35], [-0.0, 5.24, 7.71], [-2.01, 4.08, 7.03], [-2.0, 2.85, 9.15], [-0.0, 7.09, 9.27], [0.0, 5.65, 11.27], [-2.0, 4.22, 11.23], [-2.0, 2.83, 13.25], [0.0, 7.08, 13.25], [0.0, 5.67, 15.26], [-2.0, 4.25, 15.26], [-2.0, 2.83, 17.26], [0.0, 7.08, 17.26], [-0.0, 5.68, 19.29], [-2.01, 4.27, 19.24], [-2.04, 2.84, 21.22], [-0.0, 7.07, 21.35], [0.15, 5.55, 23.31], [-1.97, 4.28, 23.17], [-2.04, 4.83, 36.19], [-0.7, 9.41, 35.83], [0.76, 7.12, 35.74], [-3.82, 6.14, 34.38], [-0.45, 9.44, 33.02], [0.95, 6.99, 32.8], [-1.65, 5.94, 32.56], [-2.3, 3.54, 31.2], [1.02, 6.8, 29.88], [-1.57, 5.79, 29.67], [-4.18, 4.79, 29.41], [-0.87, 8.06, 28.11], [-1.57, 5.66, 26.83], [-4.13, 4.56, 26.59], [-2.43, 2.82, 25.39], [-3.57, 7.0, 25.34], [1.97, 3.41, 36.19], [-0.7, 2.33, 35.83], [-11.27, 11.37, 35.74], [0.19, 4.73, 34.38], [-0.45, 2.36, 33.02], [-11.07, 11.24, 32.8], [2.35, 4.52, 32.56], [-10.32, 13.46, 31.2], [-11.02, 11.1, 29.83], [2.47, 4.36, 29.71], [-0.19, 3.29, 29.37], [3.01, 6.65, 27.94], [2.58, 4.05, 26.94], [0.01, 3.29, 26.5], [-10.83, 12.12, 26.14], [0.89, 5.97, 25.67], [-6.05, 13.33, 36.19], [-8.72, 12.24, 35.83], [-7.26, 9.95, 35.74], [-7.83, 14.65, 34.38], [-8.46, 12.27, 33.02], [-7.06, 9.83, 32.8], [-5.66, 14.44, 32.56], [-6.31, 12.04, 31.2], [-7.07, 9.7, 29.84], [-5.64, 14.25, 29.57], [-8.21, 13.21, 29.22], [-8.97, 10.89, 27.94], [-5.59, 14.04, 26.67], [-8.12, 12.63, 25.56], [-6.74, 10.38, 26.32], [-7.52, 15.3, 25.11], [-6.05, 6.24, 36.19], [-4.71, 10.83, 35.83], [-3.25, 8.54, 35.74], [-7.83, 7.56, 34.38], [-4.46, 10.86, 33.02], [-3.05, 8.41, 32.8], [-5.66, 7.35, 32.56], [-2.3, 10.63, 31.2], [-3.02, 8.24, 29.93], [-5.65, 7.29, 29.76], [-4.18, 11.79, 29.25], [-4.66, 9.37, 27.93], [-5.73, 6.87, 27.0], [-4.25, 11.66, 26.12], [-2.57, 9.38, 25.79], [-7.0, 8.08, 24.77]], "largest_force_eV_per_A": 0.035}, "run_times": ["structure search with the learned potential PET-MAD and D3 (154 atoms): 352 s on 16 vCPUs (AMD EPYC).", "r²SCAN+rVV10 potentials and edges of a bulk crystal in our DFT code (2 atoms): 4 s on 16 vCPUs (AMD EPYC).", "HSE06 band edges of a bulk crystal in our DFT code (2 atoms): 6 s on 16 vCPUs (AMD EPYC).", "r²SCAN+rVV10 relaxation of a slab in our DFT code, 5 runs (64 to 154 atoms): 61 to 527 s each on 16 vCPUs (AMD EPYC, Intel Xeon).", "r²SCAN+rVV10 single point of a slab in our DFT code, 5 runs (64 to 154 atoms): 109 to 425 s each on 16 vCPUs (AMD EPYC, Intel Xeon)."]}